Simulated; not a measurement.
{"formula": "Sr4P2O", "space_group": "I4/mmm", "property": "Bader charges", "method": {"name": "r²SCAN+rVV10, with Bader's analysis of the density", "program": "our DFT code", "known_error": "In our tests on over 100 crystals, our DFT code's and VASP's mean charges of an element differed by 0.01 e in the median, and by about 0.3 e at most, in perchlorates, where our DFT code's match a calculation with all the electrons."}, "notes": ["A Bader charge is not an oxidation state: in a salt it's usually smaller, and in an alloy it also counts how the atoms share the space.", "Our own script averages the atoms' charges, and gives any maximum of the density on a bond between two like atoms of a non-metal or metalloid to those atoms.", "The remaining notes are on the crystal's structure and ground state.", "The gap in r²SCAN+rVV10 is typically 20 to 30% too narrow, by our tests."], "values": {"mean_charges_e": {"Sr": 1.43, "P": -2.1, "O": -1.53}, "mean_basin_volumes_Å3": {"Sr": 19.6, "P": 44.3, "O": 15.4}}, "structure": {"cell": {"a": 4.785, "c": 15.935}, "sites": [["Sr", "4c", 0, 0.5, 0], ["Sr", "4e", 0, 0, 0.1748], ["P", "4e", 0, 0, 0.3647], ["O", "2a", 0, 0, 0]], "relaxed_in": "r²SCAN+rVV10", "starting_structure": "a guess, made by putting other elements into a known structure and scaling its cell"}, "ground_state": {"method": "r²SCAN+rVV10", "program": "our DFT code", "energy_above_hull_meV_per_atom": 0, "magnetic_order": "none"}, "notes_on_the_results": {"notes": ["The remaining notes are on the crystal's structure and ground state.", "The crystal's relaxation began in space group I4mm with 7 atoms in the primitive cell, and ended within 0.03 Å of the higher symmetry of space group I4/mmm."]}, "run_times": {"this_property": ["Our DFT code, r²SCAN+rVV10 single point with Bader charges (7 atoms, 243 k-points): 13 s on 4 vCPUs (AMD EPYC)."]}}